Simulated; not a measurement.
{"series": "Diffusion of Al along grain boundaries of Mo (bcc)", "what_changes": "the boundary", "about": "These values are gathered from the members' own records, and the series may have further members that aren't given here. A pair of members is compared in the methods that have both. The methods disagree on it if two put it in opposite orders, each by more than any stated margin, and it's otherwise too close to tell if one is within that margin. Signs are counted likewise. A percentage is null where the mean size is within the margin. Agreement between methods doesn't show that they're right.", "quantities": [{"quantity": "activation energy in the easiest direction, in eV", "methods_and_checks": ["r²SCAN forms and saddles in the DFT code, from a learned potential's search, with the other methods as single points on those structures, scaled to their own lattices. They're at 0 K, with one defect in a small periodic cell. Each activation energy counts from the lowest state in its own cell, so a boundary that binds the mover can have a higher one than the crystal and still carry more. H, B, C, N and O were made to travel only as interstitials. This sort missed its lab check, of activation energies in metals. Differences between guests in one metal were off by 0.41 eV, or 148% of their measured size. Differences between metals' self-diffusion were off by 0.50 eV, or 54% of their measured size. Most guests' measurements are of the triple product, which includes segregation, and were compared with the route's top over the guest in the perfect crystal. The median of three of our higher-energy boundaries stood for a polycrystal. Each was taken in its easiest direction, though a real polycrystal needs the harder ones too."], "members": [{"member": "Σ3 (112)[1-10] symmetric tilt boundary", "r²SCAN": 3.86, "PBEsol": 3.75, "RPBE": 3.48}, {"member": "Σ3 (110) twist boundary", "note": "For Al in place of Mo, with one Mo vacancy, at the boundary: in this narrow cell it can travel through its periodic image, by a closed row of displaced atoms or by leaving a part of itself behind, which is no lone defect's route. Such forms, and the hops whose proposed paths do so, were set aside. ", "r²SCAN": 3.64, "PBEsol": 3.56, "RPBE": 3.29}, {"member": "Σ5 (310)[001] symmetric tilt boundary", "r²SCAN": 2.76, "PBEsol": 2.64, "RPBE": 2.54}, {"member": "Σ13 (431)[-111] symmetric tilt boundary", "r²SCAN": 2.54, "PBEsol": 2.51, "RPBE": 2.35}, {"member": "Σ11 (332)[1-10] symmetric tilt boundary", "r²SCAN": 2.93, "PBEsol": 2.76, "RPBE": 2.65}, {"member": "Σ13 (510)[001] symmetric tilt boundary", "r²SCAN": 2.64, "PBEsol": 2.59, "RPBE": 2.39}, {"member": "Σ7 (321)[-111] symmetric tilt boundary", "r²SCAN": 1.85, "PBEsol": 1.82, "RPBE": 1.69}, {"member": "Σ3 (111)[1-10] symmetric tilt boundary", "r²SCAN": 1.96, "PBEsol": 1.74, "RPBE": 1.69}, {"member": "Σ11 (113)[1-10] symmetric tilt boundary", "r²SCAN": 1.95, "PBEsol": 1.87, "RPBE": 1.79}, {"member": "Σ17 (530)[001] symmetric tilt boundary", "r²SCAN": 2.51, "PBEsol": 2.45, "RPBE": 2.27}, {"member": "Σ9 (114)[1-10] symmetric tilt boundary", "r²SCAN": 2.27, "PBEsol": 2.19, "RPBE": 2.07}, {"member": "Σ19 (116)[1-10] symmetric tilt boundary", "note": "For Al in place of Mo, with one Mo vacancy, at the boundary: in this narrow cell it can travel through its periodic image, by a closed row of displaced atoms or by leaving a part of itself behind, which is no lone defect's route. Such forms, and the hops whose proposed paths do so, were set aside. ", "r²SCAN": 1.52, "PBEsol": 1.46, "RPBE": 1.39}, {"member": "Σ5 (210)[001] symmetric tilt boundary", "note": "For Al in place of Mo, with one Mo vacancy, at the boundary: in this narrow cell it can travel through its periodic image, by a closed row of displaced atoms or by leaving a part of itself behind, which is no lone defect's route. Such forms, and the hops whose proposed paths do so, were set aside. For Al in place of Mo, with one Mo vacancy, at the boundary: its highest hop along [001] moves 3 atoms at once, by 6.5 Å in all, in a cell only 7.0 Å wide, so its barrier may depend on that width. For Al as an interstitial, or on a site beside an interstitial Mo atom, at the boundary: in this narrow cell it can travel through its periodic image, by a closed row of displaced atoms or by leaving a part of itself behind, which is no lone defect's route. Such forms, and the hops whose proposed paths do so, were set aside. ", "r²SCAN": 2.78, "PBEsol": 2.74, "RPBE": 2.55}, {"member": "Σ9 (221)[1-10] symmetric tilt boundary", "r²SCAN": 1.96, "PBEsol": 1.81, "RPBE": 1.74}, {"member": "Σ5 (001) twist boundary", "r²SCAN": 2.55, "PBEsol": 2.67, "RPBE": 2.45}], "agreement": {"margin": 0.05, "all methods": {"on_each_member's_sign": {"agree": 15, "disagree": 0}, "on_each_pair's_order": {"agree": 90, "disagree": 2, "too_close_to_tell": 13}}, "PBEsol against r²SCAN": {"on_each_member's_sign": {"agree": 15, "disagree": 0}, "on_each_pair's_order": {"agree": 91, "disagree": 2, "too_close_to_tell": 12}, "mean_difference": -0.0773, "mean_absolute_difference_as_percent_of_the_mean_size": 3.7, "mean_absolute_difference_in_changes_between_members_as_percent_of_their_mean_size": 11.4}, "RPBE against r²SCAN": {"on_each_member's_sign": {"agree": 15, "disagree": 0}, "on_each_pair's_order": {"agree": 94, "disagree": 1, "too_close_to_tell": 10}, "mean_difference": -0.225, "mean_absolute_difference_as_percent_of_the_mean_size": 9.0, "mean_absolute_difference_in_changes_between_members_as_percent_of_their_mean_size": 11.9}}}, {"quantity": "segregation energy of the lowest state, in eV (negative where it's bound)", "methods_and_checks": ["r²SCAN forms and saddles in the DFT code, from a learned potential's search, with the other methods as single points on those structures, scaled to their own lattices. They're at 0 K, with one defect in a small periodic cell. Each activation energy counts from the lowest state in its own cell, so a boundary that binds the mover can have a higher one than the crystal and still carry more. H, B, C, N and O were made to travel only as interstitials. This sort missed its lab check, of activation energies in metals. Differences between guests in one metal were off by 0.41 eV, or 148% of their measured size. Differences between metals' self-diffusion were off by 0.50 eV, or 54% of their measured size. Most guests' measurements are of the triple product, which includes segregation, and were compared with the route's top over the guest in the perfect crystal. The median of three of our higher-energy boundaries stood for a polycrystal. Each was taken in its easiest direction, though a real polycrystal needs the harder ones too."], "members": [{"member": "Σ3 (112)[1-10] symmetric tilt boundary", "r²SCAN": -0.03, "PBEsol": 0.01, "RPBE": -0.02}, {"member": "Σ3 (110) twist boundary", "note": "For Al in place of Mo, with one Mo vacancy, at the boundary: in this narrow cell it can travel through its periodic image, by a closed row of displaced atoms or by leaving a part of itself behind, which is no lone defect's route. Such forms, and the hops whose proposed paths do so, were set aside. ", "r²SCAN": 0.02, "PBEsol": 0.05, "RPBE": 0.03}, {"member": "Σ5 (310)[001] symmetric tilt boundary", "r²SCAN": -0.14, "PBEsol": -0.09, "RPBE": -0.12}, {"member": "Σ13 (431)[-111] symmetric tilt boundary", "r²SCAN": -0.15, "PBEsol": -0.1, "RPBE": -0.11}, {"member": "Σ11 (332)[1-10] symmetric tilt boundary", "r²SCAN": -0.19, "PBEsol": -0.07, "RPBE": -0.12}, {"member": "Σ13 (510)[001] symmetric tilt boundary", "r²SCAN": -0.3, "PBEsol": -0.25, "RPBE": -0.27}, {"member": "Σ7 (321)[-111] symmetric tilt boundary", "r²SCAN": -0.4, "PBEsol": -0.34, "RPBE": -0.34}, {"member": "Σ3 (111)[1-10] symmetric tilt boundary", "r²SCAN": -0.24, "PBEsol": -0.13, "RPBE": -0.19}, {"member": "Σ11 (113)[1-10] symmetric tilt boundary", "r²SCAN": -0.47, "PBEsol": -0.34, "RPBE": -0.38}, {"member": "Σ17 (530)[001] symmetric tilt boundary", "r²SCAN": -0.15, "PBEsol": -0.11, "RPBE": -0.13}, {"member": "Σ9 (114)[1-10] symmetric tilt boundary", "r²SCAN": -0.45, "PBEsol": -0.38, "RPBE": -0.36}, {"member": "Σ19 (116)[1-10] symmetric tilt boundary", "note": "For Al in place of Mo, with one Mo vacancy, at the boundary: in this narrow cell it can travel through its periodic image, by a closed row of displaced atoms or by leaving a part of itself behind, which is no lone defect's route. Such forms, and the hops whose proposed paths do so, were set aside. ", "r²SCAN": -0.67, "PBEsol": -0.59, "RPBE": -0.58}, {"member": "Σ5 (210)[001] symmetric tilt boundary", "note": "For Al in place of Mo, with one Mo vacancy, at the boundary: in this narrow cell it can travel through its periodic image, by a closed row of displaced atoms or by leaving a part of itself behind, which is no lone defect's route. Such forms, and the hops whose proposed paths do so, were set aside. For Al in place of Mo, with one Mo vacancy, at the boundary: its highest hop along [001] moves 3 atoms at once, by 6.5 Å in all, in a cell only 7.0 Å wide, so its barrier may depend on that width. For Al as an interstitial, or on a site beside an interstitial Mo atom, at the boundary: in this narrow cell it can travel through its periodic image, by a closed row of displaced atoms or by leaving a part of itself behind, which is no lone defect's route. Such forms, and the hops whose proposed paths do so, were set aside. ", "r²SCAN": -0.26, "PBEsol": -0.19, "RPBE": -0.25}, {"member": "Σ9 (221)[1-10] symmetric tilt boundary", "r²SCAN": -0.59, "PBEsol": -0.43, "RPBE": -0.48}, {"member": "Σ5 (001) twist boundary", "r²SCAN": -0.28, "PBEsol": -0.21, "RPBE": -0.23}], "agreement": {"margin": 0.05, "all methods": {"on_each_member's_sign": {"agree": 13, "disagree": 0, "too_close_to_tell": 2}, "on_each_pair's_order": {"agree": 85, "disagree": 0, "too_close_to_tell": 20}}, "PBEsol against r²SCAN": {"on_each_member's_sign": {"agree": 13, "disagree": 0, "too_close_to_tell": 2}, "on_each_pair's_order": {"agree": 85, "disagree": 0, "too_close_to_tell": 20}, "mean_difference": 0.0753, "mean_absolute_difference_as_percent_of_the_mean_size": 26.0, "mean_absolute_difference_in_changes_between_members_as_percent_of_their_mean_size": 18.5}, "RPBE against r²SCAN": {"on_each_member's_sign": {"agree": 13, "disagree": 0, "too_close_to_tell": 2}, "on_each_pair's_order": {"agree": 89, "disagree": 0, "too_close_to_tell": 16}, "mean_difference": 0.05, "mean_absolute_difference_as_percent_of_the_mean_size": 17.3, "mean_absolute_difference_in_changes_between_members_as_percent_of_their_mean_size": 17.3}}}, {"quantity": "activation energy in the easiest direction less the perfect crystal's, in eV", "methods_and_checks": ["r²SCAN forms and saddles in the DFT code, from a learned potential's search, with the other methods as single points on those structures, scaled to their own lattices. They're at 0 K, with one defect in a small periodic cell. Each activation energy counts from the lowest state in its own cell, so a boundary that binds the mover can have a higher one than the crystal and still carry more. H, B, C, N and O were made to travel only as interstitials. This sort missed its lab check, of activation energies in metals. Differences between guests in one metal were off by 0.41 eV, or 148% of their measured size. Differences between metals' self-diffusion were off by 0.50 eV, or 54% of their measured size. Most guests' measurements are of the triple product, which includes segregation, and were compared with the route's top over the guest in the perfect crystal. The median of three of our higher-energy boundaries stood for a polycrystal. Each was taken in its easiest direction, though a real polycrystal needs the harder ones too."], "members": [{"member": "Σ3 (112)[1-10] symmetric tilt boundary", "r²SCAN": -0.59, "PBEsol": -0.52, "RPBE": -0.5}, {"member": "Σ3 (110) twist boundary", "note": "For Al in place of Mo, with one Mo vacancy, at the boundary: in this narrow cell it can travel through its periodic image, by a closed row of displaced atoms or by leaving a part of itself behind, which is no lone defect's route. Such forms, and the hops whose proposed paths do so, were set aside. ", "r²SCAN": -0.81, "PBEsol": -0.71, "RPBE": -0.7}, {"member": "Σ5 (310)[001] symmetric tilt boundary", "r²SCAN": -1.68, "PBEsol": -1.63, "RPBE": -1.44}, {"member": "Σ13 (431)[-111] symmetric tilt boundary", "r²SCAN": -1.91, "PBEsol": -1.76, "RPBE": -1.63}, {"member": "Σ11 (332)[1-10] symmetric tilt boundary", "r²SCAN": -1.52, "PBEsol": -1.51, "RPBE": -1.33}, {"member": "Σ13 (510)[001] symmetric tilt boundary", "r²SCAN": -1.81, "PBEsol": -1.68, "RPBE": -1.6}, {"member": "Σ7 (321)[-111] symmetric tilt boundary", "r²SCAN": -2.6, "PBEsol": -2.45, "RPBE": -2.3}, {"member": "Σ3 (111)[1-10] symmetric tilt boundary", "r²SCAN": -2.49, "PBEsol": -2.53, "RPBE": -2.29}, {"member": "Σ11 (113)[1-10] symmetric tilt boundary", "r²SCAN": -2.5, "PBEsol": -2.4, "RPBE": -2.19}, {"member": "Σ17 (530)[001] symmetric tilt boundary", "r²SCAN": -1.94, "PBEsol": -1.82, "RPBE": -1.71}, {"member": "Σ9 (114)[1-10] symmetric tilt boundary", "r²SCAN": -2.18, "PBEsol": -2.08, "RPBE": -1.92}, {"member": "Σ19 (116)[1-10] symmetric tilt boundary", "note": "For Al in place of Mo, with one Mo vacancy, at the boundary: in this narrow cell it can travel through its periodic image, by a closed row of displaced atoms or by leaving a part of itself behind, which is no lone defect's route. Such forms, and the hops whose proposed paths do so, were set aside. ", "r²SCAN": -2.93, "PBEsol": -2.81, "RPBE": -2.59}, {"member": "Σ5 (210)[001] symmetric tilt boundary", "note": "For Al in place of Mo, with one Mo vacancy, at the boundary: in this narrow cell it can travel through its periodic image, by a closed row of displaced atoms or by leaving a part of itself behind, which is no lone defect's route. Such forms, and the hops whose proposed paths do so, were set aside. For Al in place of Mo, with one Mo vacancy, at the boundary: its highest hop along [001] moves 3 atoms at once, by 6.5 Å in all, in a cell only 7.0 Å wide, so its barrier may depend on that width. For Al as an interstitial, or on a site beside an interstitial Mo atom, at the boundary: in this narrow cell it can travel through its periodic image, by a closed row of displaced atoms or by leaving a part of itself behind, which is no lone defect's route. Such forms, and the hops whose proposed paths do so, were set aside. ", "r²SCAN": -1.67, "PBEsol": -1.54, "RPBE": -1.43}, {"member": "Σ9 (221)[1-10] symmetric tilt boundary", "r²SCAN": -2.49, "PBEsol": -2.46, "RPBE": -2.24}, {"member": "Σ5 (001) twist boundary", "r²SCAN": -1.9, "PBEsol": -1.6, "RPBE": -1.53}], "agreement": {"margin": 0.05, "all methods": {"on_each_member's_sign": {"agree": 15, "disagree": 0}, "on_each_pair's_order": {"agree": 90, "disagree": 2, "too_close_to_tell": 13}}, "PBEsol against r²SCAN": {"on_each_member's_sign": {"agree": 15, "disagree": 0}, "on_each_pair's_order": {"agree": 91, "disagree": 2, "too_close_to_tell": 12}, "mean_difference": 0.101, "mean_absolute_difference_as_percent_of_the_mean_size": 5.5, "mean_absolute_difference_in_changes_between_members_as_percent_of_their_mean_size": 11.4}, "RPBE against r²SCAN": {"on_each_member's_sign": {"agree": 15, "disagree": 0}, "on_each_pair's_order": {"agree": 95, "disagree": 1, "too_close_to_tell": 9}, "mean_difference": 0.241, "mean_absolute_difference_as_percent_of_the_mean_size": 12.5, "mean_absolute_difference_in_changes_between_members_as_percent_of_their_mean_size": 12.0}}}, {"quantity": "activation energy of that mover's dilute flux in the easiest direction less the perfect crystal's, in eV (with the segregation energy counted)", "methods_and_checks": ["r²SCAN forms and saddles in the DFT code, from a learned potential's search, with the other methods as single points on those structures, scaled to their own lattices. They're at 0 K, with one defect in a small periodic cell. Each activation energy counts from the lowest state in its own cell, so a boundary that binds the mover can have a higher one than the crystal and still carry more. H, B, C, N and O were made to travel only as interstitials. This sort missed its lab check, of activation energies in metals. Differences between guests in one metal were off by 0.41 eV, or 148% of their measured size. Differences between metals' self-diffusion were off by 0.50 eV, or 54% of their measured size. Most guests' measurements are of the triple product, which includes segregation, and were compared with the route's top over the guest in the perfect crystal. The median of three of our higher-energy boundaries stood for a polycrystal. Each was taken in its easiest direction, though a real polycrystal needs the harder ones too."], "members": [{"member": "Σ3 (112)[1-10] symmetric tilt boundary", "r²SCAN": -0.62, "PBEsol": -0.51, "RPBE": -0.52}, {"member": "Σ3 (110) twist boundary", "note": "For Al in place of Mo, with one Mo vacancy, at the boundary: in this narrow cell it can travel through its periodic image, by a closed row of displaced atoms or by leaving a part of itself behind, which is no lone defect's route. Such forms, and the hops whose proposed paths do so, were set aside. ", "r²SCAN": -0.78, "PBEsol": -0.66, "RPBE": -0.67}, {"member": "Σ5 (310)[001] symmetric tilt boundary", "r²SCAN": -1.82, "PBEsol": -1.73, "RPBE": -1.56}, {"member": "Σ13 (431)[-111] symmetric tilt boundary", "r²SCAN": -2.06, "PBEsol": -1.86, "RPBE": -1.74}, {"member": "Σ11 (332)[1-10] symmetric tilt boundary", "r²SCAN": -1.71, "PBEsol": -1.58, "RPBE": -1.45}, {"member": "Σ13 (510)[001] symmetric tilt boundary", "r²SCAN": -2.11, "PBEsol": -1.93, "RPBE": -1.86}, {"member": "Σ7 (321)[-111] symmetric tilt boundary", "r²SCAN": -3.0, "PBEsol": -2.79, "RPBE": -2.64}, {"member": "Σ3 (111)[1-10] symmetric tilt boundary", "r²SCAN": -2.72, "PBEsol": -2.66, "RPBE": -2.48}, {"member": "Σ11 (113)[1-10] symmetric tilt boundary", "r²SCAN": -2.97, "PBEsol": -2.74, "RPBE": -2.57}, {"member": "Σ17 (530)[001] symmetric tilt boundary", "r²SCAN": -2.09, "PBEsol": -1.93, "RPBE": -1.85}, {"member": "Σ9 (114)[1-10] symmetric tilt boundary", "r²SCAN": -2.64, "PBEsol": -2.46, "RPBE": -2.28}, {"member": "Σ19 (116)[1-10] symmetric tilt boundary", "note": "For Al in place of Mo, with one Mo vacancy, at the boundary: in this narrow cell it can travel through its periodic image, by a closed row of displaced atoms or by leaving a part of itself behind, which is no lone defect's route. Such forms, and the hops whose proposed paths do so, were set aside. ", "r²SCAN": -3.6, "PBEsol": -3.4, "RPBE": -3.17}, {"member": "Σ5 (210)[001] symmetric tilt boundary", "note": "For Al in place of Mo, with one Mo vacancy, at the boundary: in this narrow cell it can travel through its periodic image, by a closed row of displaced atoms or by leaving a part of itself behind, which is no lone defect's route. Such forms, and the hops whose proposed paths do so, were set aside. For Al in place of Mo, with one Mo vacancy, at the boundary: its highest hop along [001] moves 3 atoms at once, by 6.5 Å in all, in a cell only 7.0 Å wide, so its barrier may depend on that width. For Al as an interstitial, or on a site beside an interstitial Mo atom, at the boundary: in this narrow cell it can travel through its periodic image, by a closed row of displaced atoms or by leaving a part of itself behind, which is no lone defect's route. Such forms, and the hops whose proposed paths do so, were set aside. ", "r²SCAN": -1.93, "PBEsol": -1.73, "RPBE": -1.68}, {"member": "Σ9 (221)[1-10] symmetric tilt boundary", "r²SCAN": -3.09, "PBEsol": -2.9, "RPBE": -2.73}, {"member": "Σ5 (001) twist boundary", "r²SCAN": -2.18, "PBEsol": -1.81, "RPBE": -1.77}], "agreement": {"margin": 0.05, "all methods": {"on_each_member's_sign": {"agree": 15, "disagree": 0}, "on_each_pair's_order": {"agree": 97, "disagree": 2, "too_close_to_tell": 6}}, "PBEsol against r²SCAN": {"on_each_member's_sign": {"agree": 15, "disagree": 0}, "on_each_pair's_order": {"agree": 97, "disagree": 2, "too_close_to_tell": 6}, "mean_difference": 0.175, "mean_absolute_difference_as_percent_of_the_mean_size": 7.9, "mean_absolute_difference_in_changes_between_members_as_percent_of_their_mean_size": 8.4}, "RPBE against r²SCAN": {"on_each_member's_sign": {"agree": 15, "disagree": 0}, "on_each_pair's_order": {"agree": 98, "disagree": 2, "too_close_to_tell": 5}, "mean_difference": 0.29, "mean_absolute_difference_as_percent_of_the_mean_size": 13.1, "mean_absolute_difference_in_changes_between_members_as_percent_of_their_mean_size": 12.1}}}]}